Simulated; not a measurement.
{"formula": "Sr3Mo2N6", "space_group": "Imm2", "property": "lattice thermal conductivity", "of": {"temperature_K": 300}, "method": {"name": "the phonons' Boltzmann equation with three-phonon, four-phonon and isotope scattering, and wave-like tunnelling between branches, on forces from r²SCAN", "program": "The DFT code, phono3py 4.13 and FourPhonon 1.3, with our own scripts for the force constants", "known_error": "In our test of r²SCAN near 300 K on 44 crystals that are bonded in three dimensions, it lay typically 13% above single crystals' measured values and 50% above polycrystals', and one in ten was off by a factor of 2."}, "notes": ["The crystal is taken as perfectly ordered, and any mixing of its elements on one kind of site, as in a solid solution, would usually lower the conductivity, and greatly if their masses differ widely.", "The conductivity is a mean over directions, for the perfect lattice as it is at 0 K, whether or not that survives to this temperature.", "The force constants were fitted to the forces in 128 randomly displaced supercells, with Born charges found by perturbation theory with r²SCAN.", "The strongest bonds set the cubic forces' share, which says little of a loosely held atom.", "The carriers' medians are weighted by the heat that each mode carries, and that of the free path needn't be the product of the other two. These medians follow whichever modes still carry the heat, so more scattering can raise them.", "The carriers' speed along a direction is only its part that way, and the figures that name no direction are of the mean.", "Branches are counted from the lowest at each wavevector.", "The phonons' mesh has 858 wavevectors, and a listed mode's share of the heat is that of all its equivalent wavevectors together. The modes nearest Γ also stand for the longer waves that the mesh misses, so their shares, and those of the lowest frequencies, depend on the mesh.", "Tunnelling between branches is in the conductivity, and is left out of the shares of the heat and of the medians.", "An element's sites are numbered in the order in which the structure lists them.", "Wavevectors q are in the reciprocal axes of the conventional cell. After ≡ comes the shortest equivalent one.", "The remaining notes are on the crystal's structure and ground state.", "The gap in r²SCAN is typically 20 to 30% too narrow, by our tests."], "caution": "The crystal's structure or ground state is in some doubt; see the notes after the results.", "structure": {"cell": {"a": 3.575, "b": 20.623, "c": 4.77}, "sites": [["Sr", "2a", 0, 0, 0], ["Sr", "4d", 0, 0.1836, 0.0738], ["Mo", "4d", 0, 0.3939, 0.0537], ["N", "4d", 0, 0.0765, 0.439], ["N", "4d", 0, 0.3074, 0.9941], ["N", "4d", 0, 0.4054, 0.4257]], "relaxed_in": "r²SCAN", "starting_structure": "a guess, made by putting other elements into another crystal's structure, and relaxing or resizing it with learned potentials"}, "values": {"conductivity_W_per_m_K": 6.2, "conductivity_by_axis_W_per_m_K": {"a": 9.2, "b": 4.3, "c": 5.0}, "isotopically_pure_conductivity_W_per_m_K": 6.2, "conductivity_in_100_nm_grains_W_per_m_K": 4.3, "conductivity_by_axis_within_one_100_nm_grain_W_per_m_K": {"a": 6.6, "b": 2.7, "c": 3.6}, "frequency_below_which_heat_is_carried_in_100_nm_grains_cm-1": {"50%": 79, "90%": 314}, "percent_of_heat_by_the_lowest_three_branches_in_100_nm_grains": 55, "lattice_thermal_diffusivity_mm2_per_s": 3.1, "isochoric_heat_capacity_MJ_per_m3_K": 2.02, "heat_carriers": {"median_free_path_nm": 33, "median_speed_km_per_s": 3.3, "median_lifetime_ps": 9.1, "percent_of_heat_capacity_that_carries_half_the_heat": 1.2}, "heat_carriers_along_the_best_direction": {"median_speed_km_per_s": 2.7, "median_lifetime_ps": 7.2, "percent_of_heat_capacity_that_carries_half_the_heat": 1.1}, "heat_carriers_along_the_worst_direction": {"median_speed_km_per_s": 2.4, "median_lifetime_ps": 14, "percent_of_heat_capacity_that_carries_half_the_heat": 0.28}, "frequency_below_which_heat_is_carried_cm-1": {"50%": 60, "90%": 200}, "percent_of_heat_by_frequency_cm-1": {"0 to 100": 76, "100 to 200": 14, "200 to 300": 3, "300 to 400": 2, "400 to 500": 1, "500 to 600": 1, "over 600": 4}, "percent_of_heat_by_branch": {"1": 25, "2": 20, "3": 21, "4": 7, "5": 7, "6": 2, "7 to 33": 18}, "modes_that_carry_the_most_heat": [{"branch": 3, "at": "q = (1/13, 0, 0)", "equivalent_wavevectors": 2, "frequency_cm-1": 45, "speed_km_per_s": 6.0, "lifetime_ps": 46, "percent_of_heat": 3.4}, {"branch": 3, "at": "q = (0, 1/3, 0)", "equivalent_wavevectors": 2, "frequency_cm-1": 32, "speed_km_per_s": 5.9, "lifetime_ps": 58, "percent_of_heat": 2.8}, {"branch": 1, "at": "q = (1/13, 1/3, 1/11)", "equivalent_wavevectors": 8, "frequency_cm-1": 19, "speed_km_per_s": 4.7, "lifetime_ps": 22, "percent_of_heat": 2.7}, {"branch": 3, "at": "q = (1/13, 1/3, 0)", "equivalent_wavevectors": 4, "frequency_cm-1": 51, "speed_km_per_s": 5.5, "lifetime_ps": 26, "percent_of_heat": 2.5}, {"branch": 1, "at": "q = (1/13, 1/3, 0)", "equivalent_wavevectors": 4, "frequency_cm-1": 28, "speed_km_per_s": 3.7, "lifetime_ps": 45, "percent_of_heat": 1.9}, {"branch": 3, "at": "q = (1/13, 1/3, 1/11)", "equivalent_wavevectors": 8, "frequency_cm-1": 62, "speed_km_per_s": 5.0, "lifetime_ps": 14, "percent_of_heat": 1.9}, {"branch": 3, "at": "q = (1/13, 0, 1/11)", "equivalent_wavevectors": 4, "frequency_cm-1": 57, "speed_km_per_s": 5.7, "lifetime_ps": 18, "percent_of_heat": 1.8}, {"branch": 1, "at": "q = (1/13, 0, 1/11)", "equivalent_wavevectors": 4, "frequency_cm-1": 13, "speed_km_per_s": 4.3, "lifetime_ps": 28, "percent_of_heat": 1.7}], "heat_capacity_weighted_anharmonic_linewidth_percent_of_frequency": 2.0, "cubic_forces_at_classical_thermal_displacements_percent_of_harmonic": 14, "four_phonon_percent_of_heat_carrying_phonons_scattering": 5, "tunnelling_percent_of_conductivity": 4}, "ground_state": {"method": "r²SCAN", "program": "dft", "energy_above_hull_meV_per_atom": 0, "magnetic_order": "none"}, "notes_on_the_results": {"notes": ["The conductivity would be 5% higher without four-phonon scattering, and 2% lower in the relaxation-time approximation.", "Our own correction for the longest sound waves, which phono3py's mesh samples poorly, gives 12% of the conductivity.", "The grains' walls are taken to scatter every phonon. The conductivity in grains includes 0.23 W/(m K) of tunnelling, which was calculated again with the walls' scattering added to the modes' widths. The values by axis within one grain include tunnelling.", "Tunnelling isn't calculated again for the mean values without four-phonon scattering and with one isotope of each element, but is held at 0.22 W/(m K).", "By the fitted force constants, the lowest optical mode at Γ is 56 cm⁻¹, moving the atoms mostly along a, with 43% of its kinetic energy on Sr (43% on Sr2), 41% on Mo and 16% on N; and the lowest mode of the waves that double the cell, at the zone-boundary point q = (0, 0, 1) ≡ (0, 1, 0), is 29 cm⁻¹, moving the atoms mostly along a, with 47% of its kinetic energy on Sr (27% on Sr2 and 19% on Sr1), 37% on Mo and 16% on N. Under 40 cm⁻¹ the fit can be off by tens of cm⁻¹, and can hide a weak instability. A mode can be low because its atoms are heavy, so these shares needn't show which atom is held most loosely.", "A separate calculation of its harmonic spectrum, by frozen waves, found no imaginary mode at its own wavevectors.", "The remaining notes are on the crystal's structure and ground state.", "The crystal's relaxation moved far from the starting structure.", "The crystal's relaxation began in space group C2 with 11 atoms in the primitive cell, and ended within 0.03 Å of the higher symmetry of space group Imm2."]}, "run_times": {"this_property": ["Drawing of randomly displaced supercells: 2 s on 4 vCPUs (AMD EPYC).", "r²SCAN single point, 94 runs: from 9 s (44 atoms, 10 k-points) to 28 s (55 atoms, 3×3×3 k-mesh) on 16 vCPUs, summing to 18 min.", "r²SCAN single point, 38 runs: from 15 s (33 atoms, 12 k-points) to 26 s (33 atoms, 16 k-points) on 4 vCPUs (AMD EPYC), summing to 13 min.", "r²SCAN DFPT permittivity and Born charges with their ground state (11 atoms, 80 k-points, further k-points of its own for the field's response): 25 s on 16 vCPUs (AMD EPYC).", "phono3py and FourPhonon, phonon Boltzmann transport with three-phonon scattering and randomly sampled four-phonon processes, after a fit of force constants to given forces (11 atoms, 858 three-phonon q-points): 4.5 min on 16 vCPUs (AMD EPYC).", "Together these used 7.0 vCPU-hours."]}}